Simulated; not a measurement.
{"formula": "Sc2PdS", "space_group": "Cmcm", "property": "plasma frequency and Fermi velocity", "method": {"name": "r²SCAN", "program": "The DFT code and BoltzTraP2 26.3.1", "known_error": "In our tests on 28 metals, its plasma frequencies missed the measured ones by 13% in the median and were mostly too high, most of all in the magnets Fe and FeSn, at 1.7 and 2.6 times the measured."}, "notes": ["BoltzTraP2 interpolated the bands from 1665 irreducible k-points. The sums over the Fermi surface are at 300 K, without spin–orbit coupling. The plasma frequency is Drude's, unscreened. All electrons are taken to have one mean free path λ, which isn't calculated. Correlations that make electrons heavier are left out."], "values": {"plasma_frequency_eV": 3.89, "rms_fermi_velocity_1e5_m_per_s": 4.74, "resistivity_times_mean_free_path_1e-16_ohm_m2": 16.9, "lowest_plasma_frequency_eV": 1.82, "highest_plasma_frequency_eV": 4.61, "resistivity_times_mean_free_path_along_best_axis_1e-16_ohm_m2": 12.3, "resistivity_times_mean_free_path_along_worst_axis_1e-16_ohm_m2": 52.2}, "structure": {"cell": {"a": 3.601, "b": 21.443, "c": 3.807}, "sites": [["Sc", "4c", 0, 0.0713, 0.25], ["Sc", "4c", 0, 0.3131, 0.25], ["Pd", "4c", 0, 0.4524, 0.25], ["S", "4c", 0, 0.1925, 0.25]], "relaxed_in": "r²SCAN", "starting_structure": "a guess, made by putting other elements into a known structure and scaling its cell"}, "ground_state": {"method": "r²SCAN", "program": "dft", "energy_above_hull_meV_per_atom": 36, "magnetic_order": "none"}, "notes_on_the_results": {"notes": ["The plasma frequency is 4.61 eV along c, 4.57 along a and 1.82 along b, with a root mean square of 3.89. On their own k-mesh, these sums have 0.47 states per eV and atom at the Fermi level.", "The resistivity times λ is 12.3 × 10⁻¹⁶ Ω m² along a, 13.0 along c and 52.2 along b, with a harmonic mean of 16.9."]}, "run_times": {"this_property": ["r²SCAN single point with band energies (8 atoms, 432 k-points, bands at 112 k-points): 24 s on 4 vCPUs (AMD EPYC).", "r²SCAN single point with band energies, 6 runs (8 atoms, 432 k-points): from 10 s (bands at 265 k-points) to 22 s (bands at 1,665 k-points) on 16 vCPUs (AMD EPYC), summing to 88 s.", "BoltzTraP2, band interpolation and Boltzmann transport, 4 runs (8 atoms, 5 bands): from 4 s (112 irreducible k-points) to 15 s (1,665 irreducible k-points) on 4 vCPUs (AMD EPYC), summing to 28 s.", "Together these used 27 vCPU-minutes."]}}